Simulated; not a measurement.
{"formula": "LaNi3Ir2", "space_group": "Cmmm", "property": "orbital make-up of the electronic states", "method": {"name": "r²SCAN, with Löwdin's projections of the states", "program": "our DFT code", "known_error": "In our tests on 61 crystals, our DFT code and VASP agreed within 0.05 eV on a centre and 1 point on a share nine times in ten, but another choice of orbitals often changes a share by 10 to 60% of itself, and typically moves a centre by 0.1 eV, or by 0.3 for an early metal's d and 0.7 for a metal's p."}, "notes": ["Our DFT code projects the states on free atoms' orbitals, made orthogonal by Löwdin's method, and our own script averages over energy, so counts and shares are approximate.", "A shell's centre is the mean energy of the middle 80% of its filled states, over all its element's atoms, and its marks are the means around their 10% and 90% points. Its count includes its share of the bonds, so a formally empty shell has one too.", "Energies are from the Fermi level, and states are counted down to −12 eV, or −17 for La 5d. A shell may have gaps between its marks, so its centre is a mean and needn't be a level. Weight in a distant band can pull a mark far out, and the centre too.", "Densities of states are of both spins, and are converged to about 5%, except beside narrow peaks and in dips. Those at the Fermi level are averaged over about 0.1 eV, so beside a steep edge they take in its tail.", "The rest of the states lies in shells that aren't named, such as most elements' outer s, or in no orbital, as between the atoms. Most metals' empty p shells aren't projected on, so their neighbours' counts and shares take in part of that weight.", "The d shell of La is wide enough to take in part of the neighbours' states, so its weight in the filled states and at the Fermi level can be too high.", "The f shell of La is empty in the free atom, so its count is mixed in from other states, and its weight in the filled states and at the Fermi level depends much on the projection.", "These states are calculated without spin–orbit coupling, which would split Ir 5d."], "values": {"filled_shells": {"La 5d": {"electrons_per_atom": 2.3, "centre_eV": -3.01, "lower_mark_eV": -5.5, "upper_mark_eV": -0.8}, "La 4f": {"electrons_per_atom": 0.2, "centre_eV": -1.87, "lower_mark_eV": -4.2, "upper_mark_eV": -0.3}, "Ni 3d": {"electrons_per_atom": 8.8, "centre_eV": -1.87, "lower_mark_eV": -3.8, "upper_mark_eV": -0.6}, "Ir 5d": {"electrons_per_atom": 8.0, "centre_eV": -2.98, "lower_mark_eV": -5.1, "upper_mark_eV": -0.6}}, "states_at_the_fermi_level_per_eV_per_atom": 0.81, "mean_states_per_eV_per_atom_in_ranges_from_the_fermi_level": {"−1.5 to 0 eV": 1.83, "−0.3 to 0 eV": 0.95, "0 to 0.3 eV": 0.83, "0 to 1.5 eV": 0.61}, "shares_at_the_fermi_level_percent": {"Ni 3d": 49, "Ir 5d": 38, "La 5d": 4, "La 4f": 1, "the rest": 9}, "states_at_the_fermi_level_per_eV_per_atom_of_its_element": {"La 5d": 0.18, "La 4f": 0.068, "Ni 3d": 0.79, "Ir 5d": 0.92}}, "structure": {"cell": {"a": 5.268, "b": 8.747, "c": 4.008}, "sites": [["La", "2a", 0, 0, 0], ["Ni", "2c", 0.5, 0, 0.5], ["Ni", "4i", 0, 0.3422, 0], ["Ir", "4f", 0.25, 0.25, 0.5]], "relaxed_in": "r²SCAN", "starting_structure": "a guess, made by putting other elements into another crystal's structure, and relaxing or resizing it with learned potentials"}, "ground_state": {"method": "r²SCAN", "program": "our DFT code", "energy_above_hull_meV_per_atom": 14, "magnetic_order": "none"}, "notes_on_the_results": {"notes": ["Within 1.5 eV of the Fermi level the density of states, per eV and atom and averaged over about 0.1 eV, is highest (2.92) at −1.05 eV. It stays above half of that from −2.58 to −0.48 eV, which reaches beyond those 1.5 eV. Within 1.5 eV of the Fermi level it is lowest (0.31) at the upper end of that range.", "The remaining notes are on the crystal's structure and ground state.", "The crystal lies 14 meV per atom above another structure of this formula, one built by analogy with a form of LaIr₂Zn₃, in space group P6/mmm."]}, "run_times": {"this_property": ["Our DFT code, r²SCAN single point with density of states (6 atoms, 576 k-points, 3,600-point k-mesh for the density of states): 21 s on 16 vCPUs (AMD EPYC)."]}}